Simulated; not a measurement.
{"series": "Pairs of C on a site of O with a defect on a site of O in α-Al2O3, at the charge +1", "what_changes": "the partner", "about": "These values are gathered from the members' own records, and the series may have further members that aren't given here. A pair of members is compared in the methods that have both. The methods disagree on it if two put it in opposite orders, each by more than any stated margin, and it's otherwise too close to tell if one is within that margin. Signs are counted likewise. A percentage is null where the mean size is within the margin. Agreement between methods doesn't show that they're right.", "quantities": [{"quantity": "the relaxation volume with the Fermi level tied to the conduction band's edge, in Å³", "methods_and_checks": ["Plane-wave PAW DFT, from supercells' stresses, with each method on its own lattice. Against measurements, and as a share of their mean size, HSE06 missed the volumes of 12 dopants in Si, Ge, GaAs and diamond by 20% on average, the pressure shifts of 16 levels in Si, Ge, GaAs and InP by 19%, and the traceless dipoles of 6 defects in Si and diamond by 26%, with every clear sign right. Most of those levels' shifts are largely the band's own. No other host was checked, and so no oxide or nitride."], "members": [{"member": "C on a site of O", "HSE06": 18.2, "DD-r²SCAN": 18.0, "r²SCAN": 18.1}, {"member": "Cl on a site of O", "HSE06": 24.4, "DD-r²SCAN": 24.1, "r²SCAN": 24.4}, {"member": "F on a site of O", "HSE06": 15.2, "DD-r²SCAN": 14.8, "r²SCAN": 15.0}, {"member": "N on a site of O", "HSE06": 15.3, "DD-r²SCAN": 15.0, "r²SCAN": 15.1}, {"member": "a vacancy of O", "HSE06": 16.0, "DD-r²SCAN": 15.7, "r²SCAN": 15.7}], "agreement": {"margin": 0.7, "all methods": {"on_each_member's_sign": {"agree": 5, "disagree": 0}, "on_each_pair's_order": {"agree": 7, "disagree": 0, "too_close_to_tell": 3}}, "DD-r²SCAN against HSE06": {"on_each_member's_sign": {"agree": 5, "disagree": 0}, "on_each_pair's_order": {"agree": 8, "disagree": 0, "too_close_to_tell": 2}, "mean_difference": -0.3, "mean_absolute_difference_as_percent_of_the_mean_size": 1.7, "mean_absolute_difference_in_changes_between_members_as_percent_of_their_mean_size": 1.9}, "r²SCAN against HSE06": {"on_each_member's_sign": {"agree": 5, "disagree": 0}, "on_each_pair's_order": {"agree": 7, "disagree": 0, "too_close_to_tell": 3}, "mean_difference": -0.16, "mean_absolute_difference_as_percent_of_the_mean_size": 0.9, "mean_absolute_difference_in_changes_between_members_as_percent_of_their_mean_size": 3.3}}}]}